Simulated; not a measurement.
{"material": "amorphous Si₈₃Mg₁₁La₆ oxide", "family": "silicate, aluminate and oxynitride glasses", "design": {"Al": 0, "Mg": 11, "Sr": 0, "La": 6, "Y": 0, "Sc": 0, "Ta": 0, "Ti": 0, "nitrogen": 0}, "nominal_atomic_percent": {"Si": 29.02, "Mg": 3.85, "La": 2.1, "O": 65.03}, "method": "One small cell of this glass, which a learned potential quenched from the melt. r²SCAN in the DFT code relaxed the atoms without spin, in a cell whose volume the potential had set, and HSE06 was run on the result. A gap lies between a cell's highest filled and lowest empty levels at Γ, so tail and defect states count. The formation energy is from the elements' crystals and O₂ and N₂ molecules, with no correction. The quench is many orders of magnitude faster than any real melt's, and the glass has no hydrogen or pores, so a deposited film may be denser or lighter. This composition may crystallise or unmix when it is really melted.", "check_against_measurements": "None of these values has been checked against measurements.", "atoms_in_the_cell": {"La": 2, "Mg": 3, "O": 52, "Si": 23}, "shows_crystalline_order": false, "formation_energy_ev_per_atom": -2.97, "r2scan_gap_ev": 4.843, "hse06_gap_ev": 6.025, "relaxation": {"converged": true, "steps": 14, "energy_change_ev": -0.122, "largest_force_left_ev_per_angstrom": 0.022}, "structure_from_the_learned_potential": {"cubic_cell_side_angstrom": 10.597, "positions_angstrom": {"La": [[7.255, 9.031, 10.076], [7.097, 1.737, 8.439]], "Mg": [[3.757, 0.939, 6.823], [1.021, 7.77, 8.631], [3.585, 7.094, 0.089]], "O": [[4.849, 2.697, 0.828], [4.885, 5.223, 6.378], [4.912, 8.371, 9.899], [10.274, 1.473, 1.38], [4.892, 2.514, 7.036], [2.401, 5.383, 4.041], [1.334, 8.813, 7.021], [9.737, 7.567, 9.19], [1.198, 3.869, 8.688], [9.782, 4.942, 9.813], [2.039, 0.569, 5.641], [2.102, 6.316, 9.482], [5.191, 5.334, 0.058], [9.905, 6.88, 1.103], [0.314, 4.145, 5.104], [4.331, 4.725, 2.445], [7.16, 7.19, 4.104], [3.864, 7.412, 7.74], [2.139, 2.706, 3.912], [6.687, 1.302, 3.706], [5.66, 9.418, 4.01], [8.874, 5.758, 5.508], [3.697, 4.369, 8.492], [10.177, 0.101, 6.707], [4.537, 6.964, 3.955], [7.888, 0.631, 5.856], [9.46, 3.865, 7.3], [9.775, 2.35, 9.386], [7.895, 9.93, 7.966], [1.977, 0.648, 8.022], [5.005, 0.294, 1.857], [8.736, 8.529, 5.816], [1.431, 0.404, 3.095], [9.395, 0.839, 3.724], [8.442, 0.461, 10.301], [6.19, 6.318, 8.336], [5.769, 0.68, 9.966], [7.666, 6.284, 10.355], [2.553, 9.096, 9.405], [5.78, 7.73, 6.11], [2.804, 4.222, 0.277], [7.949, 8.553, 1.595], [0.563, 0.112, 10.039], [4.495, 10.045, 7.726], [6.953, 3.874, 9.243], [9.628, 7.48, 3.58], [10.329, 9.459, 2.068], [3.155, 0.845, 10.518], [8.469, 3.064, 4.951], [3.015, 6.933, 1.847], [4.024, 0.87, 4.178], [2.717, 3.761, 6.148]], "Si": [[5.747, 7.859, 4.486], [1.151, 10.36, 6.817], [10.474, 0.383, 2.578], [4.047, 8.81, 8.595], [9.41, 4.221, 5.685], [8.696, 9.966, 6.588], [5.17, 6.64, 7.116], [4.1, 3.924, 6.987], [9.896, 1.082, 10.441], [2.383, 4.736, 9.373], [8.12, 1.508, 4.495], [9.401, 8.107, 2.084], [4.307, 4.204, 0.923], [2.402, 1.141, 4.129], [8.619, 7.228, 4.808], [10.192, 3.796, 8.769], [3.535, 6.054, 3.052], [9.321, 6.437, 10.243], [2.091, 0.091, 9.573], [5.396, 0.314, 3.429], [4.699, 1.11, 0.474], [1.895, 4.059, 4.782], [6.509, 5.354, 9.62]]}}, "structure_relaxed_by_dft": {"cubic_cell_side_angstrom": 10.597, "positions_angstrom": {"La": [[7.161, 9.027, 10.126], [7.155, 1.751, 8.463]], "Mg": [[3.737, 0.955, 6.9], [1.025, 7.699, 8.443], [3.188, 7.409, 0.164]], "O": [[4.821, 2.674, 0.863], [4.886, 5.221, 6.368], [4.802, 8.379, 9.957], [10.264, 1.495, 1.388], [4.885, 2.517, 7.083], [2.433, 5.385, 4.095], [1.403, 8.826, 6.927], [9.799, 7.495, 9.051], [1.242, 3.869, 8.722], [9.818, 4.927, 9.859], [2.044, 0.608, 5.649], [2.045, 6.337, 9.478], [5.344, 5.228, 0.079], [9.937, 6.972, 1.02], [0.334, 4.111, 5.108], [4.332, 4.755, 2.442], [7.167, 7.192, 4.114], [3.839, 7.397, 7.737], [2.173, 2.712, 3.9], [6.684, 1.296, 3.717], [5.674, 9.414, 4.014], [8.902, 5.735, 5.48], [3.715, 4.443, 8.485], [10.167, 0.068, 6.73], [4.546, 6.974, 3.927], [7.873, 0.563, 5.853], [9.526, 3.895, 7.323], [9.807, 2.342, 9.386], [7.887, 9.867, 7.982], [1.964, 0.635, 8.034], [5.049, 0.248, 1.824], [8.78, 8.492, 5.813], [1.407, 0.405, 3.112], [9.384, 0.856, 3.729], [8.437, 0.47, 10.309], [6.167, 6.347, 8.35], [5.761, 0.708, 9.941], [7.721, 6.331, 10.291], [2.477, 9.049, 9.405], [5.752, 7.741, 6.116], [2.862, 4.287, 0.282], [7.919, 8.557, 1.594], [0.542, 0.101, 10.062], [4.453, 10.032, 7.755], [7.048, 3.912, 9.127], [9.623, 7.462, 3.541], [10.282, 9.489, 2.061], [3.162, 0.787, 10.512], [8.477, 3.021, 5.032], [2.895, 6.944, 1.919], [4.015, 0.844, 4.125], [2.729, 3.721, 6.169]], "Si": [[5.749, 7.851, 4.494], [1.155, 10.363, 6.796], [10.455, 0.4, 2.581], [4.018, 8.782, 8.597], [9.437, 4.207, 5.706], [8.687, 9.913, 6.611], [5.151, 6.636, 7.127], [4.111, 3.933, 7.003], [9.883, 1.087, 10.456], [2.414, 4.775, 9.395], [8.114, 1.481, 4.526], [9.381, 8.112, 2.057], [4.362, 4.225, 0.921], [2.404, 1.139, 4.125], [8.637, 7.21, 4.786], [10.23, 3.8, 8.802], [3.519, 6.058, 3.056], [9.374, 6.455, 10.179], [2.064, 0.06, 9.578], [5.405, 0.295, 3.411], [4.702, 1.109, 0.468], [1.921, 4.043, 4.798], [6.577, 5.36, 9.597]]}}, "run_times": ["a learned potential's quench at 7 K/ps in LAMMPS, 4 melts to a run, 4 runs (398 to 400 atoms): 2,410 to 3,848 s each on 4 vCPUs (AMD EPYC).", "a learned potential's quench of 6 small cells in LAMMPS (80 atoms): 170 s on 4 vCPUs (Intel Xeon).", "r²SCAN relaxation, 6 runs (80 atoms): 35 to 119 s each on 16 vCPUs (Intel Xeon).", "r²SCAN single point, 6 runs (80 atoms): 7 to 14 s each on 16 vCPUs (Intel Xeon).", "HSE06 single point, 6 runs (80 atoms): 18 to 39 s each on 16 vCPUs (Intel Xeon)."]}